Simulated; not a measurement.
{"material": "Fd-3m Ge(100) on F-43m BN(100)", "family": "junctions of semiconductors and insulators", "design": {"substrate": "BN F-43m", "film": "Ge", "fit": 1}, "method": "One abrupt interface between two stoichiometric slabs in vacuum, at 0 K, with the film strained to the substrate. Indices are on the axes of each space group's standard setting. Each crystal was relaxed beforehand in r²SCAN+rVV10 in VASP. The learned potential PET-MAD ranked its faces and endings, and with D3 chose the arrangement, and but for magnetic metals and some other magnets set the film's thinning and inner displacements and each slab's far face, which DFT holds as they are. r²SCAN+rVV10 in our DFT code (PAW, 480 eV, dipole correction) relaxed up to 6 Å on each side of the interface, and the same atoms of each slab alone, for up to three pairs of endings. The values are those of the pair whose joined cell has the lowest energy in that DFT, once their unlike far faces are allowed for. The joined cells have the same atoms, and what one far face costs more than another is taken from single points of the same method, on slabs as wide as one repeat of the ending, which have those far faces, as the potential relaxed them, under the same top. Band edges are those of the unstrained bulk crystals in HSE06, plus any spin–orbit shift, lined up by the atoms' potentials in each slab's middle, and followed to the interface along any field there. The spin–orbit shifts of Ge are from r²SCAN in VASP.", "check_against_measurements": {"summary": "The valence offsets were compared with published measurements on 103 pairs, whatever face was measured, and the conduction offsets on 40, many of them derived from measured gaps. They were 0.91 and 0.93 eV off (root mean square). Half of the valence offsets were within 0.38 eV, but 19 missed by over 1 eV, and the worst by 3.9 eV. Sorted afterwards, those with a face that is said to be made neutral by a partly filled plane, or with a warning of a field, did no better than predicting no change, and those with a gap of over 6 eV were about 1.2 eV off. The work and the dipole are unchecked. About a fifth of the library was added after this comparison: most of its magnets, ordered alloys and semimetals, every crystal of over 24 atoms, and those with Pr, Nd or a noble gas.", "properties": {"valence offset": {"bar": "missed, with a mean error in a change of 0.92 eV, against a bar of 0.35 and 1.76 for predicting no change", "least_change_taken_as_resolved": "0.95 eV"}, "conduction offset": {"bar": "missed, with a mean error in a change of 0.70 eV, against a bar of 0.35 and 1.42 for predicting no change", "least_change_taken_as_resolved": "0.95 eV"}}}, "known_limit": "Our DFT code often warns that a k-mesh, which is shifted off Γ, lacks the crystal's symmetry. For 107 bulk crystals with that warning, the HSE06 gaps were within 0.1 eV of VASP's. Its effect on the slabs is untested.", "warnings": ["Nothing tests how far the two crystals would react in time, or whether this interface could be grown. Other faces, endings or oxygen contents can give very different values."], "caution": "Some of these results are doubtful; see the notes after them.", "substrate": {"formula": "BN", "space_group": "F-43m", "lattice_lengths_A": [3.611, 3.611, 3.611], "face": "(100)", "cells_in_the_ending": 2, "outer_planes_before_relaxing": "B, N₂ at 0.9 Å, B₂ at 1.8 Å, N₂ at 2.7 Å", "on_the_relaxed_bare_face": "each element's outermost atom lies at a depth of 0.0 Å for B and 0.4 Å for N", "hse06_gap_eV": 5.79, "r2scan_rvv10_gap_without_spin_orbit_coupling_eV": 4.96, "spin_orbit_coupling_included": false, "bare_ionisation_energy_eV": null, "bare_electron_affinity_eV": null}, "film": {"formula": "Ge", "space_group": "Fd-3m", "lattice_lengths_A": [5.658, 5.658, 5.658], "face": "(100)", "cells_in_the_ending": 1, "outer_planes_before_relaxing": "Ge, Ge at 1.4 Å, Ge at 2.8 Å", "note": "The lattice lengths are the unstrained crystal's, and the bare levels the strained film's.", "hse06_gap_eV": 0.67, "r2scan_rvv10_gap_without_spin_orbit_coupling_eV": 0.44, "spin_orbit_coupling_included": true, "bare_ionisation_energy_eV": 4.64, "bare_electron_affinity_eV": 3.97}, "fit": "4 cells of Ge(100) on 10 of BN(100), with [011] along [02-1], in 65.2 Å² and 232 atoms; the film is strained by +0.9% and +0.9% in the plane and −0.8% along its normal", "values": {"valence_offset_eV": 1.75, "conduction_offset_eV": -3.37, "work_of_separation_J_per_m2": null, "shortest_distance_across_A": 1.91, "interface_dipole_eV": null, "alignment": "straddling (type I), with the lower conduction edge in Ge and the higher valence edge in Ge"}, "standard_errors": {}, "definitions": {"valence_offset_eV": "The film's valence edge less the substrate's.", "conduction_offset_eV": "The film's conduction edge less the substrate's.", "work_of_separation_J_per_m2": "The energy to part the interface into two relaxed slabs, with the film still strained.", "shortest_distance_across_A": "The shortest distance between an atom of the substrate and one of the film.", "interface_dipole_eV": "How far joining raises the film's levels against the substrate's, from where a common vacuum level puts them."}, "search": ["BN(100) is made neutral by a partly filled outer plane, and ends, before relaxing and in 2 cells of its face, in B, N₂ at 0.9 Å, B₂ at 1.8 Å, N₂ at 2.7 Å", "Ge ends, before relaxing and in one cell of its face, in Ge, Ge at 1.4 Å, Ge at 2.8 Å", "the far face of Ge, away from the interface, is capped with hydrogen, which the count of atoms includes"], "other_endings": null, "bonding": "shortest distance across 1.91 Å (Ge–N, the film's atom first); contacts within 1.17 times their covalent radii and 0.7 Å of both atoms' shortest: Ge–N 6.1 per nm² at 1.91–2.01 Å, Ge–B 6.1 per nm² at 2.01–2.11 Å", "structure": {"cell_A": [[-2.553, 7.659, 0.0], [-7.659, -2.553, 0.0], [0.0, 0.0, 50.4]], "symbols": "B N N B B N N B B N N B B N N B B N N B B N N B B N N B B N N B B N N B B N N B B N N B B N N B B N N B B N N B B N N B B N N B B N N B B N N B B N N B B N N B B N N B B N N B B N N B B N N B B N N B B N N B B N N B B N N B B N N B B N N B B N N B B N N B B N N B B N N B B N N B B N N B B N N B B N N B B N N B B N N B Ge Ge Ge Ge Ge Ge Ge Ge Ge Ge Ge Ge Ge Ge Ge Ge H H Ge Ge Ge Ge Ge Ge Ge Ge Ge Ge Ge Ge Ge Ge Ge Ge H H Ge Ge Ge Ge Ge Ge Ge Ge Ge Ge Ge Ge Ge Ge Ge Ge H H Ge Ge Ge Ge Ge Ge Ge Ge Ge Ge Ge Ge Ge Ge Ge Ge H H", "substrate_atoms": 160, "positions_from_the_learned_potential_A": [[-5.11, 0.0, 6.73], [-5.11, 3.84, 7.11], [-5.11, 1.27, 7.11], [-6.38, 3.83, 8.02], [-6.38, 1.28, 8.02], [-6.37, 2.55, 8.93], [-3.84, 2.55, 8.93], [-5.11, 0.0, 9.83], [-5.11, 2.55, 9.83], [-5.11, 3.83, 10.72], [-5.11, 1.28, 10.72], [-6.38, 3.83, 11.62], [-6.38, 1.28, 11.62], [-6.38, 2.55, 12.53], [-3.83, 2.55, 12.53], [-5.11, 0.0, 13.43], [-5.11, 2.55, 13.43], [-5.11, 3.83, 14.33], [-5.11, 1.28, 14.33], [-3.83, 1.28, 15.24], [-6.38, 1.28, 15.24], [-6.38, 2.55, 16.14], [-3.83, 2.55, 16.14], [-5.11, -0.0, 17.03], [-5.1, 2.55, 17.03], [-5.09, 3.83, 17.9], [-5.11, 1.26, 17.92], [-3.88, 1.23, 18.85], [-6.4, 1.28, 18.83], [-6.36, 2.56, 19.58], [-3.93, 2.54, 19.77], [-5.25, 2.61, 20.4], [-7.66, 2.55, 6.73], [-5.11, -1.27, 7.11], [-7.66, 3.82, 7.11], [-6.38, -1.28, 8.02], [-8.93, 3.83, 8.02], [-8.92, 5.11, 8.93], [-6.4, 5.11, 8.93], [-7.66, 2.55, 9.83], [-7.66, 5.11, 9.83], [-5.11, -1.28, 10.72], [-7.66, 3.83, 10.72], [-6.38, -1.28, 11.62], [-8.94, 3.83, 11.62], [-8.94, 5.11, 12.53], [-6.38, 5.11, 12.53], [-7.66, 2.55, 13.43], [-7.66, 5.11, 13.43], [-5.11, -1.28, 14.33], [-7.66, 3.83, 14.33], [-6.38, 3.83, 15.24], [-8.94, 3.83, 15.24], [-8.94, 5.11, 16.14], [-6.38, 5.11, 16.14], [-7.67, 2.55, 17.02], [-7.67, 5.11, 17.04], [-5.12, -1.26, 17.93], [-7.67, 3.82, 17.9], [-6.38, 3.83, 18.78], [-8.89, 3.81, 18.85], [-8.83, 5.11, 19.8], [-6.4, 5.1, 19.58], [-7.5, 5.13, 20.41], [-0.0, 0.0, 6.73], [-7.66, 1.29, 7.11], [-7.66, -1.28, 7.11], [-1.28, 3.83, 8.02], [-1.28, 1.28, 8.02], [-1.26, 2.55, 8.93], [-6.4, -0.0, 8.93], [-10.21, 5.11, 9.83], [-7.66, 0.0, 9.83], [-7.66, 1.28, 10.72], [-7.66, -1.28, 10.72], [-1.28, 3.83, 11.62], [-1.28, 1.28, 11.62], [-1.28, 2.55, 12.53], [-6.38, 0.0, 12.53], [-7.66, -2.55, 13.43], [-7.66, 0.0, 13.43], [-7.66, 1.28, 14.33], [-7.66, -1.28, 14.33], [-6.38, -1.28, 15.24], [-1.28, 1.28, 15.24], [-1.28, 2.55, 16.14], [-6.38, 0.0, 16.14], [-10.21, 5.1, 17.05], [-7.66, -0.0, 17.04], [-7.68, 1.27, 17.92], [-7.66, -1.29, 17.97], [-6.37, -1.24, 18.89], [-1.25, 1.27, 18.88], [-1.22, 2.57, 19.84], [-6.45, 0.04, 19.74], [-7.6, 0.23, 20.5], [-2.56, 2.55, 6.73], [-2.55, 6.39, 7.11], [-2.55, 3.82, 7.11], [-3.83, 6.38, 8.02], [-3.83, 3.83, 8.02], [-3.82, 5.11, 8.93], [-8.95, 2.55, 8.93], [-2.55, 2.55, 9.83], [-2.55, 5.11, 9.83], [-2.55, 6.38, 10.72], [-2.55, 3.83, 10.72], [-3.83, 6.38, 11.62], [-3.83, 3.83, 11.62], [-3.83, 5.11, 12.53], [-8.94, 2.55, 12.53], [-2.55, 2.55, 13.43], [-2.55, 5.11, 13.43], [-2.55, 6.38, 14.33], [-2.55, 3.83, 14.33], [-1.28, 3.83, 15.24], [-3.83, 3.83, 15.24], [-3.83, 5.11, 16.14], [-8.94, 2.55, 16.14], [-2.55, 2.55, 17.04], [-2.55, 5.11, 17.04], [-2.55, 6.4, 17.94], [-2.56, 3.81, 17.94], [-8.95, 1.31, 18.85], [-3.84, 3.85, 18.85], [-3.79, 5.08, 19.71], [-8.98, 2.54, 19.69], [-2.56, 5.34, 20.34], [-5.11, 5.11, 6.73], [-2.55, 1.29, 7.11], [-5.11, 6.38, 7.11], [-3.83, 1.28, 8.02], [-3.83, -1.28, 8.02], [-3.82, -0.0, 8.93], [-1.29, -0.0, 8.93], [-5.11, 5.11, 9.83], [-2.55, 0.0, 9.83], [-2.55, 1.28, 10.72], [-5.11, 6.38, 10.72], [-3.83, 1.28, 11.62], [-3.83, -1.28, 11.62], [-3.83, 0.0, 12.53], [-1.28, 0.0, 12.53], [-5.11, 5.11, 13.43], [-2.55, 0.0, 13.43], [-2.55, 1.28, 14.33], [-5.11, 6.38, 14.33], [-3.83, 6.38, 15.24], [-3.83, -1.28, 15.24], [-3.83, 0.0, 16.14], [-1.28, 0.0, 16.14], [-5.1, 5.11, 17.03], [-2.54, 0.0, 17.04], [-2.54, 1.29, 17.97], [-5.09, 6.38, 17.91], [-3.86, 6.36, 18.86], [-6.36, 6.39, 18.83], [-3.78, -0.03, 19.7], [-1.32, -0.02, 19.8], [-2.63, 0.19, 20.47], [-2.53, 5.2, 42.73], [-8.28, 3.29, 41.36], [-7.64, 1.38, 39.97], [-1.89, 3.29, 38.55], [-2.53, 5.21, 37.15], [-4.45, 4.57, 35.75], [-3.81, 2.65, 34.34], [-1.89, 3.29, 32.94], [-2.53, 5.21, 31.54], [-8.28, 3.29, 30.13], [-7.64, 1.38, 28.73], [-1.89, 3.29, 27.33], [-2.5, 5.22, 26.01], [-8.38, 3.04, 24.39], [-7.49, 1.16, 22.65], [-2.63, 2.18, 21.12], [-2.15, 4.06, 43.66], [-2.91, 6.33, 43.67], [-6.36, 3.92, 42.73], [-4.45, 4.57, 41.36], [-3.81, 2.65, 39.97], [-5.72, 2.01, 38.55], [-6.36, 3.93, 37.15], [-8.28, 3.29, 35.75], [-7.64, 1.38, 34.34], [-5.72, 2.02, 32.94], [-6.36, 3.93, 31.54], [-4.45, 4.57, 30.13], [-3.81, 2.65, 28.73], [-5.72, 2.02, 27.33], [-6.39, 3.9, 25.81], [-4.37, 4.82, 24.54], [-3.54, 2.83, 23.35], [-5.75, 2.82, 22.37], [-5.98, 2.79, 43.66], [-6.74, 5.06, 43.67], [-1.25, 1.37, 42.73], [-7.0, -0.54, 41.36], [-8.91, 5.21, 39.97], [-3.17, 7.12, 38.55], [-1.26, 1.38, 37.15], [-3.17, 0.74, 35.75], [-5.08, 6.48, 34.34], [-3.17, 7.12, 32.94], [-1.26, 1.38, 31.54], [-7.0, -0.54, 30.13], [-8.91, 5.21, 28.73], [-3.17, 7.12, 27.33], [-1.25, 1.38, 25.92], [-7.02, -0.45, 24.49], [-9.08, 5.15, 23.34], [-2.54, 7.19, 21.17], [-0.88, 0.23, 43.66], [-1.63, 2.5, 43.67], [-5.08, 0.09, 42.73], [-3.17, 0.74, 41.36], [-5.09, 6.48, 39.97], [-7.0, 5.84, 38.55], [-5.08, 0.1, 37.15], [-7.0, -0.54, 35.75], [-8.91, 5.21, 34.34], [-7.0, 5.85, 32.94], [-5.08, 0.1, 31.54], [-3.17, 0.74, 30.13], [-5.08, 6.48, 28.73], [-7.0, 5.85, 27.33], [-5.08, 0.12, 25.92], [-3.16, 0.71, 24.51], [-5.03, 6.62, 22.88], [-6.87, 5.09, 22.35], [-4.71, -1.04, 43.66], [-5.46, 1.23, 43.67]], "relaxed_positions_A": [[-5.11, 0.0, 6.73], [-5.11, 3.84, 7.11], [-5.11, 1.27, 7.11], [-6.38, 3.83, 8.02], [-6.38, 1.28, 8.02], [-6.37, 2.55, 8.93], [-3.84, 2.55, 8.93], [-5.11, 0.0, 9.83], [-5.11, 2.55, 9.83], [-5.11, 3.83, 10.72], [-5.11, 1.28, 10.72], [-6.38, 3.83, 11.62], [-6.38, 1.28, 11.62], [-6.38, 2.55, 12.53], [-3.83, 2.55, 12.53], [-5.11, 0.0, 13.43], [-5.11, 2.55, 13.43], [-5.11, 3.83, 14.33], [-5.11, 1.28, 14.33], [-3.83, 1.28, 15.24], [-6.38, 1.28, 15.24], [-6.38, 2.55, 16.14], [-3.83, 2.55, 16.14], [-5.11, -0.0, 17.04], [-5.1, 2.55, 17.03], [-5.09, 3.83, 17.91], [-5.11, 1.26, 17.92], [-3.88, 1.24, 18.86], [-6.39, 1.29, 18.83], [-6.38, 2.57, 19.62], [-3.93, 2.54, 19.78], [-5.25, 2.59, 20.43], [-7.66, 2.55, 6.73], [-5.11, -1.27, 7.11], [-7.66, 3.82, 7.11], [-6.38, -1.28, 8.02], [-8.93, 3.83, 8.02], [-8.92, 5.11, 8.93], [-6.4, 5.11, 8.93], [-7.66, 2.55, 9.83], [-7.66, 5.11, 9.83], [-5.11, -1.28, 10.72], [-7.66, 3.83, 10.72], [-6.38, -1.28, 11.62], [-8.94, 3.83, 11.62], [-8.94, 5.11, 12.53], [-6.38, 5.11, 12.53], [-7.66, 2.55, 13.43], [-7.66, 5.11, 13.43], [-5.11, -1.28, 14.33], [-7.66, 3.83, 14.33], [-6.38, 3.83, 15.24], [-8.94, 3.83, 15.24], [-8.94, 5.11, 16.14], [-6.38, 5.11, 16.14], [-7.67, 2.55, 17.03], [-7.67, 5.11, 17.03], [-5.12, -1.26, 17.95], [-7.66, 3.83, 17.91], [-6.37, 3.81, 18.78], [-8.9, 3.81, 18.85], [-8.84, 5.11, 19.83], [-6.41, 5.1, 19.61], [-7.52, 5.09, 20.41], [-0.0, 0.0, 6.73], [-7.66, 1.29, 7.11], [-7.66, -1.28, 7.11], [-1.28, 3.83, 8.02], [-1.28, 1.28, 8.02], [-1.26, 2.55, 8.93], [-6.4, -0.0, 8.93], [-10.21, 5.11, 9.83], [-7.66, 0.0, 9.83], [-7.66, 1.28, 10.72], [-7.66, -1.28, 10.72], [-1.28, 3.83, 11.62], [-1.28, 1.28, 11.62], [-1.28, 2.55, 12.53], [-6.38, 0.0, 12.53], [-7.66, -2.55, 13.43], [-7.66, 0.0, 13.43], [-7.66, 1.28, 14.33], [-7.66, -1.28, 14.33], [-6.38, -1.28, 15.24], [-1.28, 1.28, 15.24], [-1.28, 2.55, 16.14], [-6.38, 0.0, 16.14], [-10.21, 5.1, 17.05], [-7.66, -0.0, 17.04], [-7.68, 1.27, 17.93], [-7.66, -1.29, 17.98], [-6.37, -1.23, 18.9], [-1.25, 1.27, 18.88], [-1.22, 2.57, 19.84], [-6.45, 0.04, 19.76], [-7.59, 0.22, 20.5], [-2.56, 2.55, 6.73], [-2.55, 6.39, 7.11], [-2.55, 3.82, 7.11], [-3.83, 6.38, 8.02], [-3.83, 3.83, 8.02], [-3.82, 5.11, 8.93], [-8.95, 2.55, 8.93], [-2.55, 2.55, 9.83], [-2.55, 5.11, 9.83], [-2.55, 6.38, 10.72], [-2.55, 3.83, 10.72], [-3.83, 6.38, 11.62], [-3.83, 3.83, 11.62], [-3.83, 5.11, 12.53], [-8.94, 2.55, 12.53], [-2.55, 2.55, 13.43], [-2.55, 5.11, 13.43], [-2.55, 6.38, 14.33], [-2.55, 3.83, 14.33], [-1.28, 3.83, 15.24], [-3.83, 3.83, 15.24], [-3.83, 5.11, 16.14], [-8.94, 2.55, 16.14], [-2.55, 2.55, 17.04], [-2.55, 5.11, 17.05], [-2.54, 6.4, 17.96], [-2.55, 3.8, 17.95], [-8.94, 1.31, 18.86], [-3.84, 3.84, 18.86], [-3.8, 5.08, 19.73], [-9.01, 2.54, 19.72], [-2.56, 5.35, 20.39], [-5.11, 5.11, 6.73], [-2.55, 1.29, 7.11], [-5.11, 6.38, 7.11], [-3.83, 1.28, 8.02], [-3.83, -1.28, 8.02], [-3.82, -0.0, 8.93], [-1.29, -0.0, 8.93], [-5.11, 5.11, 9.83], [-2.55, 0.0, 9.83], [-2.55, 1.28, 10.72], [-5.11, 6.38, 10.72], [-3.83, 1.28, 11.62], [-3.83, -1.28, 11.62], [-3.83, 0.0, 12.53], [-1.28, 0.0, 12.53], [-5.11, 5.11, 13.43], [-2.55, 0.0, 13.43], [-2.55, 1.28, 14.33], [-5.11, 6.38, 14.33], [-3.83, 6.38, 15.24], [-3.83, -1.28, 15.24], [-3.83, 0.0, 16.14], [-1.28, 0.0, 16.14], [-5.1, 5.1, 17.03], [-2.55, 0.0, 17.05], [-2.54, 1.3, 17.97], [-5.09, 6.38, 17.92], [-3.86, 6.36, 18.87], [-6.35, 6.41, 18.84], [-3.77, -0.02, 19.73], [-1.32, -0.02, 19.81], [-2.62, 0.21, 20.49], [-2.38, 5.28, 42.75], [-8.12, 3.37, 41.39], [-7.48, 1.46, 39.99], [-1.74, 3.37, 38.58], [-2.38, 5.29, 37.18], [-4.29, 4.65, 35.77], [-3.65, 2.73, 34.37], [-1.74, 3.37, 32.97], [-2.38, 5.29, 31.56], [-8.12, 3.37, 30.16], [-7.48, 1.46, 28.76], [-1.74, 3.37, 27.35], [-2.35, 5.31, 26.02], [-8.22, 3.13, 24.37], [-7.52, 1.21, 22.69], [-2.62, 2.21, 21.14], [-2.0, 4.14, 43.69], [-2.75, 6.41, 43.7], [-6.2, 4.0, 42.75], [-4.29, 4.65, 41.39], [-3.65, 2.73, 39.99], [-5.57, 2.1, 38.58], [-6.21, 4.01, 37.18], [-8.12, 3.37, 35.77], [-7.48, 1.46, 34.37], [-5.57, 2.1, 32.97], [-6.21, 4.01, 31.56], [-4.29, 4.65, 30.16], [-3.65, 2.73, 28.76], [-5.57, 2.1, 27.35], [-6.23, 3.98, 25.84], [-4.21, 4.87, 24.56], [-3.46, 2.86, 23.37], [-5.66, 2.74, 22.39], [-5.83, 2.87, 43.69], [-6.58, 5.14, 43.7], [-1.1, 1.45, 42.75], [-6.85, -0.46, 41.39], [-8.76, 5.29, 39.99], [-3.02, 7.2, 38.58], [-1.1, 1.46, 37.18], [-3.02, 0.82, 35.77], [-4.93, 6.56, 34.37], [-3.02, 7.2, 32.97], [-1.1, 1.46, 31.56], [-6.85, -0.46, 30.16], [-8.76, 5.29, 28.76], [-3.02, 7.2, 27.35], [-1.11, 1.44, 25.93], [-6.88, -0.36, 24.51], [-8.95, 5.26, 23.28], [-2.56, 7.22, 21.22], [-0.72, 0.31, 43.69], [-1.48, 2.58, 43.7], [-4.93, 0.18, 42.75], [-3.02, 0.82, 41.39], [-4.93, 6.56, 39.99], [-6.85, 5.92, 38.58], [-4.93, 0.18, 37.18], [-6.85, -0.46, 35.77], [-8.76, 5.29, 34.37], [-6.85, 5.93, 32.97], [-4.93, 0.18, 31.56], [-3.02, 0.82, 30.16], [-4.93, 6.56, 28.76], [-6.85, 5.93, 27.35], [-4.94, 0.18, 25.94], [-3.0, 0.75, 24.53], [-4.87, 6.64, 22.9], [-6.67, 5.05, 22.33], [-4.55, -0.96, 43.69], [-5.31, 1.31, 43.7]], "largest_force_eV_per_A": 0.23}, "notes_on_the_results": {"warnings": ["BN's bare levels, and so the dipole, are those of its partly filled plane, and may be far from a real surface's. So may the line-up, where the crystals hardly bond.", "The joined cell has rearranged, moving an atom of Ge in Ge by 1.6 Å, and another search could end elsewhere.", "The crystals have begun to react or mix, and the values include that. These atoms have lost at least half of their shortest bonds to their own crystal, and are bonded to the other: 1 Ge of Ge (from Ge to N).", "Alone, the slab of Ge has rearranged, moving an atom of Ge by 1.3 Å, much as in the joined cell. Its bare levels are that slab's, and the work is measured against it.", "The comparison with measurements ranked the pairs of endings by their works of separation less the learned potential's costs of cutting their faces, and wasn't repeated with this ranking."], "why_null": "Values of bare_ionisation_energy_eV, bare_electron_affinity_eV, work_of_separation_J_per_m2, interface_dipole_eV and other_endings that aren't known to be sound are left out."}, "run_times": ["structure search with the learned potential PET-MAD and D3 (232 atoms): 935 s on 16 vCPUs (AMD EPYC).", "r²SCAN+rVV10 potentials and edges of a bulk crystal in our DFT code, 2 runs (2 atoms): 3 to 5 s each on 16 vCPUs (AMD EPYC).", "HSE06 band edges of a bulk crystal in our DFT code, 2 runs (2 atoms): 4 to 6 s each on 16 vCPUs (AMD EPYC).", "r²SCAN+rVV10 relaxation of a slab in our DFT code, 5 runs (72 to 232 atoms): 64 to 1,158 s each on 16 vCPUs (AMD EPYC, Intel Xeon).", "r²SCAN+rVV10 single point of a slab in our DFT code, 4 runs (72 to 232 atoms): 71 to 367 s each on 16 vCPUs (AMD EPYC, Intel Xeon).", "r²SCAN+rVV10 single point of a slab in our DFT code (232 atoms): 300 s on 60 vCPUs (AMD EPYC).", "r²SCAN+rVV10 single points of two or three slabs that differ in their far faces, for the ranking, in our DFT code (32 to 36 atoms): 27 s on 16 vCPUs (Intel Xeon).", "HSE06 band edges of BN, at listed points and over the zone, in our DFT code (2 atoms): 7 s on 16 vCPUs (AMD EPYC).", "HSE06 band edges of Ge, at listed points and over the zone, in our DFT code (2 atoms): 8 s on 16 vCPUs (AMD EPYC)."]}